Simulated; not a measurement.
{"formula": "SbTeAt", "space_group": "P3m1", "property": "orbital make-up of the electronic states", "method": {"name": "r²SCAN+rVV10, with Löwdin's projections of the states", "program": "our DFT code", "known_error": "In our tests on 61 crystals, our DFT code and VASP agreed within 0.05 eV on a centre and 1 point on a share nine times in ten, but another choice of orbitals often changes a share by 10 to 60% of itself, and typically moves a centre by 0.1 eV, or by 0.3 for an early metal's d and 0.7 for a metal's p."}, "notes": ["Our DFT code projects the states on free atoms' orbitals, made orthogonal by Löwdin's method, and our own script averages over energy, so counts and shares are approximate.", "A shell's centre is the mean energy of the middle 80% of its filled states, over all its element's atoms, and its marks are the means around their 10% and 90% points. Its count includes its share of the bonds, so a formally empty shell has one too.", "Energies are from the valence-band top, and states are counted down to −17 eV. A shell may have gaps between its marks, so its centre is a mean and needn't be a level. Weight in a distant band can pull a mark far out, and the centre too.", "The shares of the highest filled and the lowest empty state are means over any states that are degenerate with them. Those within 0.3 eV can differ, since a flatter band nearby can outweigh that state.", "The rest of the states lies in shells that aren't named, such as most elements' outer s, or in no orbital, as between the atoms.", "These states are calculated without spin–orbit coupling, which would split At 6p, Sb 5p and Te 5p, and could mix or swap the make-up of the band edges.", "The remaining notes are on the crystal's structure and ground state.", "Nearly all the compounds of At from which the hull is built are copies of like elements' compounds, so a missing competing phase is likelier than usual.", "Spin–orbit coupling, left out unless a result names it, is strong in At. In our r²SCAN tests it raised four astatides' formation energies by 0.2 eV per At atom, lowered KAtF₄'s by as much, and narrowed the astatides' gaps by up to 0.9 eV.", "The ground state's two gaps alone don't show whether spin–orbit coupling has inverted the bands.", "Without spin–orbit coupling, a narrow gap in r²SCAN+rVV10 of a compound of Sb, Te, Hg or Tl can be too wide as well as too narrow.", "With spin–orbit coupling a gap in r²SCAN+rVV10 is usually too narrow, unless the bands are inverted, so it needn't be nearer the real one than the gap without."], "structure": {"cell": {"a": 4.299, "c": 7.007}, "sites": [["Sb", "1a", 0, 0, 0], ["Te", "1b", "1/3", "2/3", 0.2365], ["At", "1c", "2/3", "1/3", 0.6934]], "relaxed_in": "r²SCAN+rVV10", "starting_structure": "a guess, made by putting other elements into another crystal's structure, with its cell estimated from like compounds, by learned potentials and a fit to DFT's volumes"}, "values": {"filled_shells": {"Sb 5s": {"electrons_per_atom": 2.0, "centre_eV": -8.79, "lower_mark_eV": -12.1, "upper_mark_eV": -1.8}, "Sb 5p": {"electrons_per_atom": 2.7, "centre_eV": -3.76, "lower_mark_eV": null, "upper_mark_eV": -2.0}, "Te 5s": {"electrons_per_atom": 1.9, "centre_eV": -11.1, "lower_mark_eV": -12.4, "upper_mark_eV": -7.1}, "Te 5p": {"electrons_per_atom": 4.2, "centre_eV": -2.59, "lower_mark_eV": -5.6, "upper_mark_eV": -0.8}, "At 6p": {"electrons_per_atom": 5.2, "centre_eV": -2.3, "lower_mark_eV": -4.4, "upper_mark_eV": -0.9}}, "shares_within_0.3_eV_of_the_valence_band_top_percent": {"Te 5p": 48, "At 6p": 30, "Sb 5s": 14, "Sb 5p": 5, "the rest": 2}, "shares_within_0.3_eV_of_the_conduction_band_bottom_percent": {"Sb 5p": 63, "At 6p": 14, "Te 5p": 11, "Te 5s": 6, "the rest": 5}, "shares_of_the_highest_filled_state_percent": {"Te 5p": 58, "At 6p": 19, "Sb 5s": 17, "Sb 5p": 1, "the rest": 4}, "shares_of_the_lowest_empty_state_percent": {"Sb 5p": 64, "At 6p": 20, "Te 5s": 9, "Sb 5s": 1, "the rest": 6}}, "ground_state": {"method": "r²SCAN+rVV10", "program": "our DFT code", "energy_above_hull_meV_per_atom": 0, "magnetic_order": "none"}, "notes_on_the_results": {"notes": ["Part of Sb 5p lies far down, among the s bands, which pull its lower mark down to −8.6 eV, so that isn't given as a value."]}, "run_times": {"this_property": ["Our DFT code, r²SCAN+rVV10 single point with density of states (3 atoms, 256 k-points, 1,800-point k-mesh for the density of states): 42 s on 4 vCPUs (Intel Xeon)."]}}